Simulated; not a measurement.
{"property": "local vibrational modes of a defect", "host": "wurtzite AlN", "formula": "AlN", "defect": "B on a site of Al paired with S on a site of N", "symbol": "B_Al–S_N", "charge": "+1", "space_group_of_the_host": "P6_3mc", "series": ["Local modes of B on a site of Al paired with another defect, in wurtzite AlN", "Local modes of B_Al–S_N in wurtzite AlN, by charge", "Local modes of B_Al–S_N(+1) across hosts"], "method": "Every value is calculated by DFT, and not measured, in the plane-wave PAW program VASP 6.6.1, and is in the meta-GGA r²SCAN unless it's under another method's name. The cell has 72 sites, on the lattice of r²SCAN in our DFT code, with one mean-value k-point, a cutoff of 500 eV and the PAW files Al, B_GW, N_GW_new and S_GW. Its charge has a uniform background, and its forces no correction for that. Each run began with a rough one in PBEsol, from neutral atoms, whose mismatch in charge can set off a BRMIX warning there. The form and spin that it starts from were the lowest at this charge in HSE06, in a search of many sites, shapes and spins in our DFT code, on an earlier build, in which this charge is stable for some Fermi levels. That leaves out states whose carrier spreads into the host's bands. Such a search misses a lower form in about 4% of cases. r²SCAN relaxed that start, and moved the light atom (B#1) by ±0.02 Å along three axes. The other force constants began as the perfect supercell's in r²SCAN, with guessed springs for new bonds. Those that a local mode needs were then calculated, by further moves along it, until at least 95% of it lay along calculated moves. That analysis is by our own code. To compare methods, the screened hybrid HSE06 and the GGAs PBEsol and RPBE were each set to relax the defect in that cell, and to move one light atom there along its stiffest axis. All keep that one lattice. Each method's own would change its values. There is no dispersion term, spin–orbit coupling, temperature or zero-point expansion of the lattice.", "lab_check": "For modes of heavier atoms, r²SCAN passed a check against 45 measured lines in semiconductors, with none in an oxide. It found no mode for one. Its harmonic values of the rest were 2.0% off on average and 9% at worst, and its changes between defects in one host were 8% off, with the right sign in 269 of the 270 that were over 3%. HSE06 was about 2% off, and PBEsol and RPBE 3 to 4% too low. Over both H and heavier atoms, 45 isotope shifts were 4.6% off. Most of the measured lines were read in abstracts, reviews and tables, and no mode in a gap of the host's bands was among them.", "known_error": "In 95 defects in oxides, nitrides and other crystals with wide gaps, a cell of about twice this size changed local modes by 0.5% on average and 2.6% at most, but for one that relaxed otherwise. A 2×2×2 k-mesh changed those of about 120 defects by 0.2% on average and 3% at most. Harder PAW files at 950 eV changed 115 defects' modes by 0.5% on average and 7% at most. Moving every atom changed three defects' by at most 0.2%. A mode near a band's edge can count as local in one cell and not in another, and one can be missed if it's weakly localised, above all in a gap, or if it lies mostly on a displaced neighbour. Under 1,000 cm⁻¹ HSE06's values, which come from its forces, are now and then rough. ", "definitions": "A local mode here lies outside the perfect crystal's phonon bands (over 1% above their top, or in a gap and 2.5% clear of them), and has at least 30% of its kinetic energy on the light atoms and their neighbours. The defect's other atoms may have modes of their own, which are given apart, and only where they were calculated and lie over 2% above the bands. The point group is that of the atoms within about 3 Å of the defect, to 0.05 Å. Modes that it makes degenerate are given as one, at their mean, since the cell's shape and its k-points can split them, and can lower the point group too. Wavenumbers are harmonic unless they're called anharmonic, and are for each element's commonest isotope. Whether a mode shows in infrared absorption or Raman scattering isn't calculated. A light atom's force constants and own wavenumbers are with every other atom held, along its three principal axes, and aren't lines of a spectrum. Its quartiles are those of the wavenumbers among which its kinetic energy along that axis is shared once all atoms move. Inside the host's bands these are rough, since they rest mostly on the perfect crystal's force constants, and are no sharp lines. A small v is a vacancy.", "structure_in_r²SCAN": {"shape": "One S lies on a 4-fold site of N, with 1 B at 2.05 Å, 3 Al at 2.22 to 2.25 Å and 3 N at 2.84 to 2.85 Å. One B lies 0.33 Å from a 4-fold site of Al, with 3 N at 1.61 Å and 1 S at 2.05 Å. Those two atoms are 2.05 Å apart.", "point_group": "Cs", "atoms_Å": {"B#1": "0.000 0.000 0.000", "N#2": "-0.201 1.464 -0.626", "N#3": "1.170 -0.904 -0.626", "N#4": "-0.199 -0.115 1.590", "S#5": "-1.668 -0.967 -0.701"}, "largest_force_left_eV/Å": 0.008}, "electrons_in_r²SCAN": {"net_spin_μB": 0, "least_gap_within_one_spin_at_the_k_point_eV": 5.49, "energies_of_other_net_spins_above_it_unrelaxed_eV": {"2 μB": 5.28}}, "top_of_the_host's_phonon_bands_in_r²SCAN": "898 cm⁻¹, from the force constants of a perfect cell of 160 sites. Those lack the long-range field of the longest longitudinal optical waves, which may lie higher, or in a gap. Without that field a gap among the optical bands can also close, and a mode in it then isn't listed.", "local_modes": "In r²SCAN none was found about B#1, whose motion is shared among the host's own modes, or only weakly localised.", "light_atoms_in_r²SCAN": [{"atom": "B#1", "neighbours_Å": {"N#2": 1.605, "N#3": 1.606, "N#4": 1.607, "S#5": 2.052}, "principal_axes": [{"axis": "0.36 -0.86 0.37", "force_constant_eV/Å²": 18.6, "own_wavenumber_cm⁻¹": 678, "quartiles_cm⁻¹": [530, 690, 820]}, {"axis": "-0.45 0.19 0.87", "force_constant_eV/Å²": 18.6, "own_wavenumber_cm⁻¹": 677, "quartiles_cm⁻¹": [530, 710, 760]}, {"axis": "0.82 0.48 0.32", "force_constant_eV/Å²": 15.1, "own_wavenumber_cm⁻¹": 610, "quartiles_cm⁻¹": [490, 570, 740]}]}], "own_wavenumber_of_B#1_along_its_stiffest_axis": {"by_method_cm⁻¹": {"r²SCAN": 678, "HSE06": 709, "PBEsol": 699, "RPBE": 693}, "methods'_range_as_%_of_their_mean": 4.5}, "bonds_by_method_Å": {"mean from B#1 to N#2, N#3 and N#4": {"r²SCAN": 1.606, "HSE06": 1.601, "PBEsol": 1.599, "RPBE": 1.603}}, "host_crystal": {"primitive_cell_Å": ["3.1071 0.0000 0.0000", "-1.5536 2.6908 0.0000", "0.0000 0.0000 4.9789"], "supercell_matrices": {"72 sites": [[-3, -1, -1], [3, 1, -1], [0, -3, 1]]}}, "run_times": ["r²SCAN relaxation, force constants and local modes, in VASP, in the small cell (72 atoms): 1,450 s on 16 vCPUs (AMD EPYC).", "HSE06 relaxation and displacements, in VASP, in the small cell (72 atoms): 1,071 s on 16 vCPUs (AMD EPYC).", "PBEsol relaxation and displacements, in VASP, in the small cell (72 atoms): 154 s on 16 vCPUs (AMD EPYC).", "RPBE relaxation and displacements, in VASP, in the small cell (72 atoms): 149 s on 16 vCPUs (AMD EPYC).", "r²SCAN single point at another spin, in VASP, in the small cell (72 atoms): 125 s on 16 vCPUs (AMD EPYC)."]}